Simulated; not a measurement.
{"material": "Pbca HfO₂(001) on I23 Bi₁₂SiO₂₀(100)", "family": "junctions of semiconductors and insulators", "design": {"substrate": "Bi12SiO20", "film": "HfO2 Pbca", "fit": 1}, "method": "One abrupt interface between two stoichiometric slabs in vacuum, at 0 K, with the film strained to the substrate. Indices are on the axes of each space group's standard setting. Each crystal was relaxed beforehand in r²SCAN+rVV10 in VASP. The learned potential PET-MAD ranked its faces and endings, and with D3 chose the arrangement, and but for magnetic metals and some other magnets set the film's thinning and inner displacements and each slab's far face, which DFT holds as they are. r²SCAN+rVV10 in our DFT code (PAW, 480 eV, dipole correction) relaxed up to 6 Å on each side of the interface, and the same atoms of each slab alone, for up to three pairs of endings. The values are those of the pair with the highest work of separation less the cost of its two cuts, which is the potential's less what the bare slabs gain in DFT. That pair's bare substrate is then looked up in a table, made once beforehand, of the slabs that this library's calculations relaxed for the same cut of that face. The lowest in the same cell and on the same k-mesh is taken, unless one on another mesh, or in a smaller cell that tiles this one, is clearly lower. Any with more paired anions is passed over. The table's slab is run as it stands, in this cell and on this k-mesh, and here it's 0.13 J/m² lower than the search's own. So the work of separation, the substrate's bare levels and the dipole are that slab's. The bare film is the search's own, and may not be its lowest. The field that carries the joined cell's band edges to the interface is still fitted with the search's own slab. Band edges are those of the unstrained bulk crystals in HSE06, plus any spin–orbit shift, lined up by the atoms' potentials in each slab's middle, and followed to the interface along any field there. The spin–orbit shifts of Bi₁₂SiO₂₀ are HSE06's own, on that build. They're how far the whole zone's edges move, against the mean potential, when the coupling is turned on. The spin–orbit shifts of HfO₂ are from r²SCAN in VASP.", "check_against_measurements": {"summary": "The valence offsets were compared with published measurements on 103 pairs, whatever face was measured, and the conduction offsets on 40, many of them derived from measured gaps. They were 0.91 and 0.93 eV off (root mean square). Half of the valence offsets were within 0.38 eV, but 19 missed by over 1 eV, and the worst by 3.9 eV. Sorted afterwards, those with a face that is said to be made neutral by a partly filled plane, or with a warning of a field, did no better than predicting no change, and those with a gap of over 6 eV were about 1.2 eV off. The work and the dipole are unchecked. About a fifth of the library was added after this comparison: most of its magnets, ordered alloys and semimetals, every crystal of over 24 atoms, and those with Pr, Nd or a noble gas.", "properties": {"valence offset": {"bar": "missed, with a mean error in a change of 0.92 eV, against a bar of 0.35 and 1.76 for predicting no change", "least_change_taken_as_resolved": "0.95 eV"}, "conduction offset": {"bar": "missed, with a mean error in a change of 0.70 eV, against a bar of 0.35 and 1.42 for predicting no change", "least_change_taken_as_resolved": "0.95 eV"}}}, "warnings": ["Only those faces of Bi₁₂SiO₂₀ that have small cells were tried, so it may have one of lower energy.", "Nothing tests how far the two crystals would react in time, or whether this interface could be grown. Other faces, endings or oxygen contents can give very different values."], "caution": "Some of these results are doubtful; see the notes after them.", "substrate": {"formula": "Bi12SiO20", "space_group": "I23", "lattice_lengths_A": [10.07, 10.07, 10.07], "face": "(100)", "cells_in_the_ending": 1, "outer_planes_before_relaxing": "O₂, Bi₄O₂ at 0.5 Å, O₄ at 1.2 Å, Bi₄O₂ at 1.8 Å", "on_the_relaxed_bare_face": "each element's outermost atom lies at a depth of 0.0 Å for Bi, 0.3 Å for O and 3.9 Å for Si", "hse06_gap_eV": 3.2, "r2scan_rvv10_gap_without_spin_orbit_coupling_eV": 2.82, "spin_orbit_coupling_included": true, "bare_ionisation_energy_eV": null, "bare_electron_affinity_eV": null}, "film": {"formula": "HfO2", "space_group": "Pbca", "lattice_lengths_A": [5.037, 9.968, 5.214], "face": "(001)", "cells_in_the_ending": 1, "outer_planes_before_relaxing": "O₂, O₂ at 0.6 Å, Hf₂ at 1.1 Å, Hf₂ at 1.4 Å (the cut goes through a plane of O₄, and leaves it partly filled, with O₂)", "on_the_relaxed_bare_face": "each element's outermost atom lies at a depth of 0.0 Å for O and 1.0 Å for Hf", "note": "The lattice lengths are the unstrained crystal's, and the bare levels the strained film's.", "hse06_gap_eV": 5.99, "r2scan_rvv10_gap_without_spin_orbit_coupling_eV": 4.88, "spin_orbit_coupling_included": true, "bare_ionisation_energy_eV": 9.21, "bare_electron_affinity_eV": 3.21}, "fit": "2 cells of HfO₂(001) on 1 of Bi₁₂SiO₂₀(100), with [010] along [001], in 101.4 Å² and 300 atoms; the film is strained by +1.0% and +0.0% in the plane and −0.3% along its normal", "values": {"valence_offset_eV": -1.26, "conduction_offset_eV": 1.53, "work_of_separation_J_per_m2": 1.52, "shortest_distance_across_A": 2.0, "interface_dipole_eV": null, "alignment": "straddling (type I), with the lower conduction edge in Bi₁₂SiO₂₀ and the higher valence edge in Bi₁₂SiO₂₀"}, "standard_errors": {}, "definitions": {"valence_offset_eV": "The film's valence edge less the substrate's.", "conduction_offset_eV": "The film's conduction edge less the substrate's.", "work_of_separation_J_per_m2": "The energy to part the interface into two relaxed slabs, with the film still strained.", "shortest_distance_across_A": "The shortest distance between an atom of the substrate and one of the film.", "interface_dipole_eV": "How far joining raises the film's levels against the substrate's, from where a common vacuum level puts them."}, "search": ["the learned potential PET-MAD, with D3's dispersion, relaxed 32 placings of 2 pairs of endings, and has a work of separation of 1.52 J/m² for this one, against its own bare slabs", "Bi₁₂SiO₂₀ ends, before relaxing and in one cell of its face, in O₂, Bi₄O₂ at 0.5 Å, O₄ at 1.2 Å, Bi₄O₂ at 1.8 Å", "HfO₂ ends, before relaxing and in one cell of its face, in O₂, O₂ at 0.6 Å, Hf₂ at 1.1 Å, Hf₂ at 1.4 Å (the cut goes through a plane of O₄, and leaves it partly filled, with O₂)"], "other_endings": ["with Bi₁₂SiO₂₀ ending in O₂, Bi₄SiO₄ at 1.0 Å, O₂ at 1.9 Å, O₂ at 2.3 Å, the search's own cells rank 0.29 J/m² behind in the same DFT, and that pair was taken no further"], "bonding": "shortest distance across 2.00 Å (Hf–O, the film's atom first); contacts within 1.17 times their covalent radii and 0.7 Å of both atoms' shortest: Hf–O 6.9 per nm² at 2.00–2.29 Å, O–Bi 6.9 per nm² at 2.10–2.47 Å", "structure": {"cell_A": [[10.07, 0.0, 0.0], [0.0, 10.07, 0.0], [0.0, 0.0, 51.84]], "symbols": "O O Bi Bi O O Si O O Bi Bi O O O O Bi Bi Bi Bi O O O O O O O O Bi Bi Bi Bi O O O O Bi Bi O O Si O O Bi Bi O O O O Bi Bi Bi Bi O O O O O O O O Bi Bi Bi Bi O O O O Bi Bi O O Si O O Bi Bi O O O O Bi Bi Bi Bi O O O O O O O O Bi Bi Bi Bi O O O O Bi Bi O O Si O O Bi Bi O O O O Bi Bi Bi Bi O O O O O O O O Bi Bi Bi Bi O O O O O O Hf Hf Hf Hf O O O O O O O O Hf Hf Hf Hf O O O O O O O O Hf Hf Hf Hf O O O O O O O O Hf Hf Hf Hf O O O O O O O O Hf Hf Hf Hf O O O O O O O O Hf Hf Hf Hf O O O O O O O O Hf Hf Hf Hf O O O O O O O O Hf Hf Hf Hf O O O O O O O O Hf Hf Hf Hf O O O O O O O O Hf Hf Hf Hf O O O O O O O O Hf Hf Hf Hf O O O O O O O O Hf Hf Hf Hf O O O O O O O O Hf Hf Hf Hf O O O O O O O O Hf Hf Hf Hf O O O O", "substrate_atoms": 132, "positions_from_the_learned_potential_A": [[1.05, 0.92, 6.62], [9.02, 9.15, 6.63], [8.55, 3.18, 7.72], [1.53, 6.9, 7.72], [6.21, 7.88, 7.4], [3.87, 2.19, 7.4], [0.0, 10.07, 7.44], [3.35, 7.79, 7.89], [6.72, 2.29, 7.89], [1.94, 2.8, 7.33], [8.13, 7.27, 7.33], [0.87, 9.04, 8.42], [9.2, 1.03, 8.41], [7.61, 5.08, 8.54], [2.47, 5.0, 8.53], [6.78, 9.98, 9.04], [3.29, 0.09, 9.04], [4.93, 6.88, 8.98], [5.15, 3.19, 8.98], [8.15, 8.01, 9.34], [1.92, 2.06, 9.33], [9.56, 3.5, 9.65], [0.52, 6.58, 9.65], [4.96, 1.32, 9.92], [5.11, 8.76, 9.92], [3.22, 6.86, 10.56], [6.86, 3.22, 10.57], [9.92, 8.38, 10.58], [0.15, 1.69, 10.58], [2.03, 5.13, 10.6], [8.04, 4.95, 10.61], [2.48, 9.91, 11.0], [7.59, 0.16, 11.0], [6.05, 5.95, 11.44], [4.03, 4.12, 11.44], [3.28, 8.24, 12.23], [6.79, 1.83, 12.23], [1.34, 2.56, 12.25], [8.73, 7.51, 12.25], [5.04, 5.04, 12.38], [8.73, 2.56, 12.51], [1.34, 7.51, 12.51], [6.79, 8.24, 12.53], [3.28, 1.83, 12.53], [5.99, 4.08, 13.33], [4.08, 5.99, 13.33], [2.48, 0.13, 13.72], [7.59, 9.94, 13.72], [1.83, 4.89, 14.14], [8.24, 5.18, 14.14], [9.92, 1.76, 14.21], [0.15, 8.31, 14.21], [3.05, 3.05, 14.37], [7.02, 7.02, 14.37], [4.9, 8.73, 14.86], [5.17, 1.34, 14.86], [9.94, 6.38, 14.94], [0.13, 3.69, 14.94], [8.08, 1.99, 15.43], [1.99, 8.08, 15.43], [4.89, 3.28, 15.59], [5.18, 6.79, 15.59], [6.86, 0.15, 15.66], [3.21, 9.92, 15.66], [7.51, 4.9, 16.07], [2.56, 5.17, 16.07], [0.95, 0.95, 16.46], [9.12, 9.12, 16.46], [8.31, 3.21, 17.27], [1.76, 6.86, 17.27], [6.38, 7.59, 17.28], [3.69, 2.48, 17.28], [0.0, 0.0, 17.41], [3.69, 7.59, 17.55], [6.38, 2.48, 17.55], [1.76, 3.21, 17.56], [8.31, 6.86, 17.56], [0.95, 9.12, 18.37], [9.12, 0.95, 18.37], [7.51, 5.17, 18.76], [2.56, 4.9, 18.76], [6.86, 9.92, 19.17], [3.21, 0.15, 19.17], [4.89, 6.79, 19.24], [5.18, 3.28, 19.24], [8.08, 8.08, 19.4], [1.99, 1.99, 19.4], [9.94, 3.69, 19.89], [0.13, 6.38, 19.89], [4.9, 1.34, 19.97], [5.17, 8.73, 19.97], [3.05, 7.02, 20.46], [7.02, 3.05, 20.46], [9.92, 8.31, 20.62], [0.15, 1.76, 20.62], [1.83, 5.18, 20.69], [8.24, 4.89, 20.69], [2.52, 10.02, 21.13], [7.62, 0.17, 21.08], [5.97, 5.93, 21.36], [4.1, 3.99, 21.39], [3.4, 7.97, 22.44], [6.92, 1.84, 22.33], [1.36, 2.64, 22.3], [8.92, 7.66, 22.59], [5.01, 5.01, 22.3], [8.8, 2.7, 22.43], [1.37, 7.4, 22.57], [7.05, 8.53, 22.85], [3.2, 1.58, 22.36], [5.95, 4.13, 23.35], [4.02, 5.97, 23.19], [1.88, 0.41, 23.65], [7.92, 0.19, 23.74], [1.75, 4.87, 25.57], [8.28, 5.42, 25.34], [0.16, 2.06, 24.13], [0.56, 8.28, 24.33], [2.09, 2.71, 25.17], [6.82, 7.98, 24.89], [4.88, 9.28, 26.76], [4.78, 1.27, 24.71], [0.08, 6.58, 25.61], [9.93, 4.15, 24.71], [8.92, 1.61, 27.18], [2.83, 8.16, 24.83], [4.95, 3.37, 25.27], [4.66, 7.34, 25.82], [7.07, 0.08, 25.93], [3.0, 0.44, 25.66], [6.9, 3.37, 26.12], [3.84, 4.26, 27.31], [3.75, 6.51, 45.22], [8.79, 4.2, 45.22], [0.91, 6.89, 44.98], [5.94, 8.86, 44.97], [4.94, 5.35, 44.19], [9.98, 5.36, 44.19], [2.49, 7.56, 44.03], [7.52, 8.18, 44.02], [6.62, 6.27, 43.6], [1.59, 4.44, 43.6], [3.91, 6.53, 42.71], [8.94, 9.22, 42.71], [3.9, 4.0, 42.92], [8.93, 6.71, 42.92], [6.52, 8.74, 42.28], [1.49, 7.01, 42.28], [2.56, 5.25, 41.76], [7.59, 5.46, 41.76], [4.87, 7.84, 41.38], [9.91, 7.91, 41.38], [0.82, 4.66, 40.87], [5.86, 6.05, 40.87], [3.51, 9.08, 40.34], [8.55, 6.66, 40.34], [3.46, 6.56, 40.16], [8.49, 4.15, 40.16], [0.8, 7.24, 39.6], [5.83, 8.5, 39.6], [4.88, 5.33, 39.12], [9.91, 5.38, 39.12], [2.55, 7.9, 38.76], [7.58, 7.85, 38.76], [6.62, 5.98, 38.28], [1.59, 4.73, 38.29], [3.93, 6.62, 37.7], [8.97, 9.12, 37.7], [3.93, 4.1, 37.59], [8.97, 6.61, 37.59], [6.62, 8.5, 37.0], [1.59, 7.24, 37.0], [2.55, 5.38, 36.52], [7.58, 5.33, 36.52], [4.87, 7.85, 36.17], [9.91, 7.9, 36.17], [0.8, 4.73, 35.69], [5.84, 5.98, 35.69], [3.49, 9.12, 35.1], [8.53, 6.62, 35.1], [3.49, 6.61, 34.99], [8.53, 4.1, 34.99], [0.8, 7.24, 34.4], [5.83, 8.5, 34.4], [4.88, 5.33, 33.93], [9.91, 5.38, 33.93], [2.55, 7.9, 33.57], [7.58, 7.85, 33.57], [6.62, 5.98, 33.09], [1.59, 4.73, 33.09], [3.96, 6.65, 32.52], [9.0, 9.11, 32.49], [3.95, 4.13, 32.39], [8.95, 6.58, 32.37], [6.63, 8.52, 31.82], [1.55, 7.2, 31.81], [2.56, 5.4, 31.37], [7.58, 5.3, 31.32], [4.87, 7.9, 30.97], [9.88, 7.9, 30.97], [0.92, 4.56, 30.39], [5.96, 6.18, 30.35], [3.54, 9.22, 29.83], [8.53, 6.56, 29.85], [3.47, 6.67, 29.93], [8.58, 4.02, 29.75], [0.72, 7.07, 29.14], [5.86, 8.73, 29.28], [4.71, 5.46, 28.67], [9.95, 5.26, 28.78], [2.28, 8.15, 28.63], [7.38, 7.73, 28.59], [6.13, 6.47, 27.56], [1.21, 4.36, 27.58], [3.36, 6.96, 27.47], [8.31, 8.95, 27.35], [3.75, 1.48, 45.22], [8.79, 9.23, 45.22], [0.91, 1.85, 44.98], [5.94, 3.82, 44.97], [4.94, 0.32, 44.19], [9.98, 0.33, 44.19], [2.49, 2.53, 44.03], [7.52, 3.15, 44.02], [6.62, 1.23, 43.6], [1.59, 9.48, 43.6], [3.91, 1.5, 42.71], [8.94, 4.18, 42.71], [3.9, 9.04, 42.92], [8.93, 1.68, 42.92], [6.52, 3.7, 42.28], [1.49, 1.97, 42.28], [2.56, 0.22, 41.76], [7.59, 0.42, 41.76], [4.87, 2.8, 41.38], [9.91, 2.87, 41.38], [0.82, 9.7, 40.87], [5.86, 1.02, 40.87], [3.51, 4.05, 40.34], [8.55, 1.63, 40.34], [3.46, 1.52, 40.16], [8.49, 9.19, 40.16], [0.8, 2.21, 39.6], [5.83, 3.47, 39.6], [4.88, 0.29, 39.12], [9.91, 0.35, 39.12], [2.55, 2.86, 38.76], [7.58, 2.81, 38.76], [6.62, 0.95, 38.28], [1.59, 9.76, 38.29], [3.93, 1.59, 37.7], [8.97, 4.09, 37.7], [3.93, 9.14, 37.59], [8.97, 1.57, 37.59], [6.62, 3.47, 37.0], [1.59, 2.21, 37.0], [2.55, 0.35, 36.52], [7.58, 0.29, 36.52], [4.87, 2.81, 36.17], [9.91, 2.86, 36.17], [0.8, 9.76, 35.69], [5.84, 0.95, 35.69], [3.49, 4.09, 35.1], [8.53, 1.58, 35.1], [3.49, 1.57, 34.99], [8.53, 9.14, 34.99], [0.8, 2.21, 34.4], [5.83, 3.47, 34.4], [4.88, 0.29, 33.93], [9.91, 0.35, 33.93], [2.55, 2.86, 33.57], [7.58, 2.81, 33.57], [6.62, 0.95, 33.09], [1.59, 9.76, 33.09], [3.96, 1.63, 32.52], [9.0, 4.07, 32.47], [3.91, 9.16, 32.36], [8.95, 1.55, 32.37], [6.64, 3.51, 31.81], [1.56, 2.16, 31.81], [2.54, 0.39, 31.32], [7.57, 0.31, 31.29], [4.92, 2.88, 30.93], [9.88, 2.76, 30.89], [0.99, 9.52, 30.32], [5.85, 1.06, 30.48], [3.49, 4.15, 29.92], [8.52, 1.54, 29.86], [3.51, 1.67, 29.91], [8.56, 9.11, 29.85], [0.85, 2.03, 29.14], [5.9, 3.7, 29.14], [4.88, 0.47, 28.7], [9.71, 0.36, 28.49], [2.58, 2.97, 28.46], [7.56, 2.96, 28.06], [6.41, 1.3, 27.84], [1.27, 9.51, 27.58], [3.6, 1.58, 27.48], [8.52, 4.89, 27.38]], "relaxed_positions_A": [[1.05, 0.92, 6.62], [9.02, 9.15, 6.63], [8.55, 3.18, 7.72], [1.53, 6.9, 7.72], [6.21, 7.88, 7.4], [3.87, 2.19, 7.4], [0.0, 10.07, 7.44], [3.35, 7.79, 7.89], [6.72, 2.29, 7.89], [1.94, 2.8, 7.33], [8.13, 7.27, 7.33], [0.87, 9.04, 8.42], [9.2, 1.03, 8.41], [7.61, 5.08, 8.54], [2.47, 5.0, 8.53], [6.78, 9.98, 9.04], [3.29, 0.09, 9.04], [4.93, 6.88, 8.98], [5.15, 3.19, 8.98], [8.15, 8.01, 9.34], [1.92, 2.06, 9.33], [9.56, 3.5, 9.65], [0.52, 6.58, 9.65], [4.96, 1.32, 9.92], [5.11, 8.76, 9.92], [3.22, 6.86, 10.56], [6.86, 3.22, 10.57], [9.92, 8.38, 10.58], [0.15, 1.69, 10.58], [2.03, 5.13, 10.6], [8.04, 4.95, 10.61], [2.48, 9.91, 11.0], [7.59, 0.16, 11.0], [6.05, 5.95, 11.44], [4.03, 4.12, 11.44], [3.28, 8.24, 12.23], [6.79, 1.83, 12.23], [1.34, 2.56, 12.25], [8.73, 7.51, 12.25], [5.04, 5.04, 12.38], [8.73, 2.56, 12.51], [1.34, 7.51, 12.51], [6.79, 8.24, 12.53], [3.28, 1.83, 12.53], [5.99, 4.08, 13.33], [4.08, 5.99, 13.33], [2.48, 0.13, 13.72], [7.59, 9.94, 13.72], [1.83, 4.89, 14.14], [8.24, 5.18, 14.14], [9.92, 1.76, 14.21], [0.15, 8.31, 14.21], [3.05, 3.05, 14.37], [7.02, 7.02, 14.37], [4.9, 8.73, 14.86], [5.17, 1.34, 14.86], [9.94, 6.38, 14.94], [0.13, 3.69, 14.94], [8.08, 1.99, 15.43], [1.99, 8.08, 15.43], [4.89, 3.28, 15.59], [5.18, 6.79, 15.59], [6.86, 0.15, 15.66], [3.21, 9.92, 15.66], [7.51, 4.9, 16.07], [2.56, 5.17, 16.07], [0.95, 0.95, 16.46], [9.12, 9.12, 16.46], [8.31, 3.21, 17.27], [1.76, 6.86, 17.27], [6.38, 7.59, 17.28], [3.69, 2.48, 17.28], [0.0, 0.0, 17.41], [3.69, 7.59, 17.55], [6.38, 2.48, 17.55], [1.76, 3.21, 17.56], [8.31, 6.86, 17.56], [0.95, 9.12, 18.37], [9.12, 0.95, 18.37], [7.51, 5.17, 18.76], [2.56, 4.9, 18.76], [6.86, 9.92, 19.17], [3.21, 0.15, 19.17], [4.89, 6.79, 19.24], [5.18, 3.28, 19.24], [8.08, 8.08, 19.4], [1.99, 1.99, 19.4], [9.94, 3.69, 19.89], [0.13, 6.38, 19.89], [4.9, 1.34, 19.97], [5.17, 8.73, 19.97], [3.05, 7.02, 20.46], [7.02, 3.05, 20.46], [9.92, 8.31, 20.62], [0.15, 1.76, 20.62], [1.83, 5.18, 20.69], [8.24, 4.89, 20.69], [2.52, 10.01, 21.11], [7.59, 0.16, 21.1], [5.98, 5.96, 21.38], [4.12, 4.01, 21.43], [3.37, 7.97, 22.41], [6.88, 1.94, 22.31], [1.32, 2.65, 22.29], [8.85, 7.65, 22.57], [5.05, 5.02, 22.33], [8.8, 2.68, 22.45], [1.36, 7.36, 22.56], [6.99, 8.58, 22.69], [3.1, 1.55, 22.46], [6.0, 4.13, 23.35], [4.07, 6.0, 23.23], [1.75, 0.3, 23.56], [7.99, 0.15, 23.69], [1.77, 4.85, 25.46], [8.26, 5.24, 25.33], [0.14, 2.01, 24.14], [0.48, 8.21, 24.31], [2.13, 2.68, 25.03], [6.4, 8.35, 24.92], [4.19, 9.02, 27.12], [4.96, 1.06, 24.91], [0.1, 6.49, 25.56], [9.92, 4.08, 24.74], [9.01, 1.6, 27.13], [2.76, 8.09, 24.82], [4.99, 3.22, 25.32], [4.61, 7.22, 25.7], [7.15, 0.16, 25.75], [2.91, 0.31, 25.71], [6.98, 3.33, 26.05], [4.04, 4.08, 27.23], [3.84, 6.53, 45.13], [8.88, 4.22, 45.13], [0.99, 6.91, 44.89], [6.03, 8.87, 44.89], [5.03, 5.37, 44.11], [10.07, 5.38, 44.1], [2.58, 7.58, 43.94], [7.61, 8.2, 43.94], [6.71, 6.29, 43.51], [1.68, 4.46, 43.51], [3.99, 6.55, 42.63], [9.03, 9.24, 42.63], [3.99, 4.02, 42.83], [9.02, 6.73, 42.84], [6.61, 8.76, 42.19], [1.57, 7.03, 42.19], [2.65, 5.27, 41.67], [7.68, 5.48, 41.67], [4.96, 7.86, 41.29], [10.0, 7.93, 41.29], [0.91, 4.68, 40.79], [5.94, 6.07, 40.79], [3.6, 9.1, 40.25], [8.63, 6.68, 40.25], [3.55, 6.58, 40.08], [8.58, 4.17, 40.08], [0.89, 7.26, 39.51], [5.92, 8.52, 39.51], [4.96, 5.35, 39.04], [10.0, 5.4, 39.04], [2.64, 7.92, 38.68], [7.67, 7.86, 38.68], [6.71, 6.0, 38.2], [1.67, 4.75, 38.2], [4.02, 6.64, 37.61], [9.05, 9.14, 37.61], [4.02, 4.12, 37.5], [9.05, 6.63, 37.5], [6.71, 8.52, 36.92], [1.68, 7.26, 36.91], [2.63, 5.4, 36.44], [7.67, 5.35, 36.44], [4.96, 7.87, 36.08], [10.0, 7.92, 36.08], [0.89, 4.75, 35.6], [5.92, 6.0, 35.6], [3.58, 9.14, 35.01], [8.61, 6.64, 35.01], [3.58, 6.63, 34.9], [8.61, 4.12, 34.9], [0.89, 7.26, 34.31], [5.92, 8.52, 34.31], [4.96, 5.35, 33.84], [10.0, 5.4, 33.84], [2.64, 7.92, 33.48], [7.67, 7.86, 33.48], [6.71, 6.0, 33.0], [1.67, 4.75, 33.0], [4.04, 6.67, 32.43], [9.08, 9.12, 32.42], [4.04, 4.15, 32.3], [9.05, 6.6, 32.26], [6.71, 8.53, 31.74], [1.66, 7.25, 31.71], [2.64, 5.42, 31.27], [7.67, 5.32, 31.22], [4.94, 7.93, 30.89], [9.99, 7.94, 30.86], [1.01, 4.58, 30.29], [6.07, 6.2, 30.25], [3.53, 9.2, 29.81], [8.65, 6.57, 29.75], [3.6, 6.69, 29.81], [8.69, 4.05, 29.7], [0.86, 7.13, 29.03], [5.91, 8.74, 29.18], [4.81, 5.41, 28.58], [10.06, 5.31, 28.7], [2.54, 8.08, 28.39], [7.43, 7.72, 28.52], [6.18, 6.47, 27.46], [1.31, 4.34, 27.48], [3.27, 6.54, 27.36], [8.37, 8.87, 27.23], [3.84, 1.49, 45.13], [8.88, 9.25, 45.13], [0.99, 1.87, 44.89], [6.03, 3.84, 44.89], [5.03, 0.34, 44.11], [10.07, 0.34, 44.1], [2.58, 2.55, 43.94], [7.61, 3.17, 43.94], [6.71, 1.25, 43.51], [1.68, 9.5, 43.51], [3.99, 1.52, 42.63], [9.03, 4.2, 42.63], [3.99, 9.06, 42.83], [9.02, 1.69, 42.84], [6.61, 3.72, 42.19], [1.57, 1.99, 42.19], [2.65, 0.24, 41.67], [7.68, 0.44, 41.67], [4.96, 2.82, 41.29], [10.0, 2.89, 41.29], [0.91, 9.71, 40.79], [5.94, 1.03, 40.79], [3.6, 4.07, 40.25], [8.63, 1.65, 40.25], [3.55, 1.54, 40.08], [8.58, 9.2, 40.08], [0.89, 2.23, 39.51], [5.92, 3.48, 39.51], [4.96, 0.31, 39.04], [10.0, 0.37, 39.04], [2.64, 2.88, 38.68], [7.67, 2.83, 38.68], [6.71, 0.97, 38.2], [1.67, 9.78, 38.2], [4.02, 1.6, 37.61], [9.05, 4.11, 37.61], [4.02, 9.16, 37.5], [9.05, 1.59, 37.5], [6.71, 3.48, 36.92], [1.68, 2.23, 36.91], [2.63, 0.37, 36.44], [7.67, 0.31, 36.44], [4.96, 2.83, 36.08], [10.0, 2.88, 36.08], [0.89, 9.78, 35.6], [5.92, 0.97, 35.6], [3.58, 4.11, 35.01], [8.61, 1.6, 35.01], [3.58, 1.59, 34.9], [8.61, 9.15, 34.9], [0.89, 2.23, 34.31], [5.92, 3.48, 34.31], [4.96, 0.31, 33.84], [10.0, 0.37, 33.84], [2.64, 2.88, 33.48], [7.67, 2.83, 33.48], [6.71, 0.97, 33.0], [1.67, 9.78, 33.0], [4.03, 1.64, 32.45], [9.09, 4.08, 32.4], [4.0, 9.19, 32.3], [9.04, 1.56, 32.27], [6.73, 3.52, 31.74], [1.64, 2.21, 31.73], [2.58, 0.4, 31.25], [7.64, 0.32, 31.21], [5.01, 2.88, 30.86], [9.96, 2.76, 30.8], [0.93, 9.68, 30.3], [5.9, 1.03, 30.43], [3.57, 4.16, 29.84], [8.53, 1.56, 29.75], [3.58, 1.68, 29.84], [8.59, 9.1, 29.76], [0.9, 2.03, 29.06], [6.0, 3.69, 29.13], [4.86, 0.44, 28.65], [9.79, 0.28, 28.43], [2.62, 2.96, 28.42], [7.66, 2.89, 28.05], [6.35, 1.32, 27.76], [1.33, 9.47, 27.49], [3.53, 1.52, 27.42], [8.59, 4.82, 27.36]], "largest_force_eV_per_A": 0.016}, "notes_on_the_results": {"warnings": ["HfO₂'s bare levels, and so the dipole, are those of its partly filled plane, and may be far from a real surface's. So may the line-up, where the crystals hardly bond.", "The joined cell has rearranged, moving an atom of O in Bi₁₂SiO₂₀ by 2.3 Å, and another search could end elsewhere.", "The crystals have begun to react or mix, and the values include that. These atoms have lost at least half of their shortest bonds to their own crystal, and are bonded to the other: 1 O of Bi₁₂SiO₂₀ (from Bi to Hf).", "Alone, the slab of Bi₁₂SiO₂₀ has rearranged, moving an atom of O by 1.9 Å. Its bare levels are that slab's, and the work is measured against it.", "The method joins the film to the table's slab again only where under 0.5 J/m² of work is left, so this joined cell is the search's own, and may not be the lowest. A lower one would have a higher work, and could have another line-up and dipole.", "The comparison with measurements had each search's own bare slabs and joined cell, so it doesn't test a work that is found this way.", "The comparison with measurements had no search of the whole zone, and took every spin–orbit shift from r²SCAN, so it doesn't test how the edges of Bi₁₂SiO₂₀ are found here."], "why_null": "Values of bare_ionisation_energy_eV, bare_electron_affinity_eV and interface_dipole_eV that aren't known to be sound are left out."}, "run_times": ["structure search with the learned potential PET-MAD and D3 (300 atoms): 1,551 s on 16 vCPUs (AMD EPYC).", "r²SCAN+rVV10 potentials and edges of a bulk crystal in our DFT code, 2 runs (24 to 33 atoms): 11 to 12 s each on 16 vCPUs (AMD EPYC, Intel Xeon).", "HSE06 band edges of a bulk crystal in our DFT code, 2 runs (24 to 33 atoms): 18 to 25 s each on 60 vCPUs (AMD EPYC).", "r²SCAN+rVV10 relaxation of a slab in our DFT code, 6 runs (132 to 300 atoms): 134 to 3,894 s each on 16 vCPUs (AMD EPYC, Intel Xeon).", "r²SCAN+rVV10 single point of a slab in our DFT code, 5 runs (132 to 300 atoms): 48 to 454 s each on 16 vCPUs (AMD EPYC).", "r²SCAN+rVV10 single point of the table's slab in our DFT code (132 atoms): 56 s on 16 vCPUs (AMD EPYC).", "HSE06 band edges of Bi₁₂SiO₂₀, at listed points and over the zone, in our DFT code (33 atoms): 38 s on 16 vCPUs (AMD EPYC).", "HSE06 band edges of Bi₁₂SiO₂₀ over the zone, without and with spin–orbit coupling, each started from r²SCAN, in our DFT code (33 atoms): 369 s on 16 vCPUs (Intel Xeon).", "HSE06 band edges of HfO₂, at listed points and over the zone, in our DFT code (24 atoms): 34 s on 16 vCPUs (AMD EPYC)."]}